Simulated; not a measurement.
{"formula": "Y7S8", "space_group": "Fm-3m", "property": "plasma frequency and Fermi velocity", "method": {"name": "r²SCAN", "program": "The DFT code and BoltzTraP2 26.3.1", "known_error": "In our tests on 28 metals, its plasma frequencies missed the measured ones by 13% in the median and were mostly too high, most of all in the magnets Fe and FeSn, at 1.7 and 2.6 times the measured."}, "notes": ["BoltzTraP2 interpolated the bands from 2925 irreducible k-points. The sums over the Fermi surface are at 300 K, without spin–orbit coupling. The plasma frequency is Drude's, unscreened. All electrons are taken to have one mean free path λ, which isn't calculated. Correlations that make electrons heavier are left out."], "structure": {"cell": {"a": 11.032}, "sites": [["Y", "4a", 0, 0, 0], ["Y", "24d", 0, 0.25, 0.25], ["S", "8c", 0.25, 0.25, 0.25], ["S", "24e", 0.2496, 0, 0]], "relaxed_in": "r²SCAN", "starting_structure": "a guess, made by putting other elements into another crystal's structure, and relaxing or resizing it with learned potentials"}, "values": {"plasma_frequency_eV": 4.39, "rms_fermi_velocity_1e5_m_per_s": 7.16, "resistivity_times_mean_free_path_1e-16_ohm_m2": 19.5}, "ground_state": {"method": "r²SCAN", "program": "dft", "energy_above_hull_meV_per_atom": 0, "magnetic_order": "none"}, "notes_on_the_results": {"notes": ["On their own k-mesh, these sums have 0.32 states per eV and atom at the Fermi level."]}, "run_times": {"this_property": ["r²SCAN single point with band energies, 2 runs (15 atoms, 5×5×5 k-mesh): 12 s (bands at 16 k-points) and 19 s (bands at 35 k-points) on 4 vCPUs (AMD EPYC).", "r²SCAN single point with band energies, 12 runs (15 atoms, 5×5×5 k-mesh): from 9 s (bands at 72 k-points) to 84 s (bands at 1,462 k-points) on 16 vCPUs (AMD EPYC), summing to 5.7 min.", "BoltzTraP2, band interpolation and Boltzmann transport, 7 runs (15 atoms, 6 bands): from 9 s (16 irreducible k-points) to 2.6 min (2,925 irreducible k-points) on 4 vCPUs (AMD EPYC), summing to 3.9 min.", "Together these used 1.8 vCPU-hours."]}}